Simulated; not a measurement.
{"property": "binding of a point defect to a dislocation", "host": "W", "host_structure": "bcc", "dislocation": "1/2⟨111⟩ edge dislocation", "burgers_vector": "1/2⟨111⟩, 2.73 Å long", "line": "⟨112⟩", "glide_plane": "{110}", "defect": "P in place of W", "series": ["Substitutes for W, and its vacancy, at the 1/2⟨111⟩ edge dislocation in W, by defect", "P in place of W at the dislocations of W, by dislocation", "Substitutional P at the 1/2⟨111⟩ edge dislocation in bcc elements, by host"], "definition": "The defect's energy in the perfect crystal less that at its best place found at the core, each over the same cell without it, so that a positive value means attraction. The defect is defined by the atoms added and removed, and may take any shape.", "cell": "A periodic cell of 609 atoms, 7.7 Å long along the line, has two straight dislocations of opposite sign. Each lies 24 Å from the nearest other, and the cell was strained to cancel its mean normal stresses across the line, which leaves shear stresses of up to 0.2 GPa. One dislocation takes the defect.", "method": "Plane-wave PAW DFT in our DFT code, at 0 K, with no vibrations or spin–orbit coupling. Every run has a cutoff of 330 eV (the middle of its fade, and below the program's default for many elements), with our DFT code's larger frozen core for W, and Gaussian smearing of 0.25 eV. PBEsol relaxed the structures, at its own lattice. The values in r²SCAN and RPBE are single points on those, scaled to each one's own volume. Each supercell's energy follows our DFT code's search for lower electronic states, magnetic ones included. The reference is a perfect supercell of 216 atoms with the same length along the line. Forces are under 0.02 eV/Å, with the atoms over 11 Å across the line from the defect held, on a 1×1×2 k-mesh that is shifted by a quarter step. Half-shifted meshes of 2×2×8 and 3×3×8 in the two cells, run from the same moments with no new search, change PBEsol's binding by +0.16 eV, which is added to each method's value. They also decide between places within 0.08 eV.", "search": "At the core the learned potential PET-MAD made 48 relaxations, from unlike sites and from random leaps. DFT relaxed 6 structures: the lowest of those and some sites picked for their strain or bonding. The perfect crystal was searched likewise, with 1 in DFT.", "known_errors": "This kind of calculation narrowly missed its check against measurements. r²SCAN gave 9 of 13 bindings within a factor of 1.5 (median error 18%), while H in Al, N in Fe, O in Ta and Ag in Al were 36 to 70% too weak. Differences between like cases had 13 of 16 signs right, but a median error of 53%, where 50% was allowed. That covers only the hosts Al, Fe, Ni, Cu, Ag, Ta and W. In a test with embedded-atom potentials, this cell bound a vacancy 6% more strongly in W and 2% more strongly in Fe than a cell over twice as wide. In 5 DFT repeats, a line at least half as long again changed the binding by 0.015 eV (3%) on average. In 11 random cases, a search twice as wide and from another seed changed none by over 0.03 eV (3%). On nine bindings in Al, Cu, Mo and W, eight of them in smaller cells, r²SCAN in VASP differed by 0.012 eV (2%) on average, and by at most 0.035 eV (9%). On 27 in Al, Nb and Ta it differed by 0.029 eV (4%) on average, and most for Fe, whose moments differed too: by 0.12 eV (14%) in Ta, and by 0.23 eV in Nb, where our DFT code found no binding. In 58 tests of r²SCAN, PBEsol and RPBE on small cells, these settings gave forces within 0.5% of those at 600 eV with the default cores.", "binding_energy_eV": {"PBEsol": 1.96, "r²SCAN": 2.22, "RPBE": 1.94}, "agreement": "All find attraction. They span 0.28 eV, or 14% of their mean size.", "by_place": {"about": "PBEsol's binding at each unlike place that it relaxed, on the relaxations' mesh, plus the finer meshes' change of the best place's binding. So the other rows can be 0.1 eV off.", "columns": ["x from the core's middle (Å)", "y", "the clean site's volume (% over the crystal's)", "nearest atoms", "binding (eV)"], "rows": [[-0.2, -0.7, -2.8, "9 W at 2.39–2.98 Å", 1.96], [0.7, -0.7, -3.0, "9 W at 2.38–2.92 Å", 1.94], [-1.0, -0.7, -2.9, "9 W at 2.38–2.89 Å", 1.91], [1.0, 1.6, 16.7, "9 W at 2.50–3.12 Å", 1.12], [-0.2, -2.9, -5.0, "14 W at 2.55–3.16 Å", 0.62], [-4.7, -14.0, -0.1, "14 W at 2.70–3.19 Å", -0.02, "between the dislocations"]]}, "structures_in_PBEsol": {"about": "Of the main states. Atoms are given in Å from the guest, with z along the line, and at the core y normal to {110}. The crystal's nearest neighbours are 2.73 Å apart. A Löwdin charge depends on its basis, and suits only a comparison of the two places.", "clean_core": {"atoms_unlike_the_crystal's_by_common_neighbour_analysis_in_7.73_ang_of_line": {"other": 12}}, "at_the_core": {"ang_from_the_core's_middle": 0.7, "side": "the extra half-plane's (compressed)", "clean_site's_Voronoi_volume_percent_over_the_crystal's": -2.8, "nearest_atoms": "9 W at 2.39–2.98 Å", "ang_off_its_site": 0.05, "host_atoms_that_moved_over_0.3_bonds": 0, "Lowdin_charge_e": -0.05, "moment_added_to_the_cell_muB": 0.0, "atoms": ["P 0.00 0.00 0.00", "W 2.38 0.14 0.11", "W -2.39 0.17 -0.06", "W 0.85 -2.17 -1.24", "W -0.86 -2.16 1.28", "W -0.82 0.03 -2.60", "W 0.56 2.35 1.28", "W -0.66 2.35 -1.24", "W 0.82 0.03 2.64", "W 1.64 0.07 -2.49", "W -1.64 0.09 2.54", "W -1.74 -2.17 -1.29", "W 1.73 -2.18 1.34", "W 2.71 2.46 -1.23", "W -2.75 2.48 1.28"]}, "in_the_perfect_crystal": {"nearest_atoms": "14 W at 2.71–3.18 Å", "ang_off_its_site": 0.0, "host_atoms_that_moved_over_0.3_bonds": 0, "Lowdin_charge_e": -0.12, "moment_added_to_the_cell_muB": 0.0, "atoms": ["P 0.00 0.00 0.00", "W -0.90 0.00 -2.55", "W -0.90 2.21 1.28", "W 0.91 0.00 2.56", "W 0.90 -2.21 -1.28", "W -2.71 0.00 0.00", "W 2.72 0.00 0.00", "W 0.91 2.22 -1.29", "W -0.90 -2.22 1.29", "W -1.82 2.24 -1.29", "W 1.82 2.24 1.29", "W -1.82 -2.24 -1.29", "W 1.83 -2.24 1.30", "W 1.83 0.00 -2.60", "W -1.82 0.00 2.60"]}}, "run_times": ["PBEsol relaxation of the host alone in the dipole's cell, with a search for lower electronic states, in our DFT code (609 atoms): 160 s on one H200.", "a search of a defect's sites and shapes, with the learned potential PET-MAD, 2 runs (216 to 609 atoms): 59 to 207 s each on 16 vCPUs (AMD EPYC).", "PBEsol relaxation of the defect in the dipole's cell, with a search for lower electronic states, in our DFT code, 6 runs (609 atoms): 122 to 132 s each on one H100.", "PBEsol single point of the host alone in the dipole's cell, on a finer mesh, in our DFT code (609 atoms): 91 s on one H200.", "PBEsol single point of the defect in the dipole's cell, on a finer mesh, in our DFT code, 3 runs (609 atoms): 84 to 87 s each on one H100.", "r²SCAN single point of the defect in the dipole's cell, with a search for lower electronic states, in our DFT code (609 atoms): 191 s on one H100.", "r²SCAN single point of the host alone in the dipole's cell, with a search for lower electronic states, in our DFT code (609 atoms): 192 s on one H200.", "RPBE single point of the defect in the dipole's cell, with a search for lower electronic states, in our DFT code (609 atoms): 117 s on one H100.", "RPBE single point of the host alone in the dipole's cell, with a search for lower electronic states, in our DFT code (609 atoms): 109 s on one H200.", "PBEsol relaxation of the host alone in the perfect supercell, with a search for lower electronic states, in our DFT code (216 atoms): 879 s on 8 vCPUs (AMD EPYC).", "PBEsol relaxation of the defect in the perfect supercell, with a search for lower electronic states, in our DFT code (216 atoms): 1,862 s on 8 vCPUs (Intel Xeon).", "PBEsol single point of the host alone in the perfect supercell, on a finer mesh, in our DFT code (216 atoms): 26 s on one H200.", "PBEsol single point of the defect in the perfect supercell, on a finer mesh, in our DFT code (216 atoms): 28 s on one H100.", "r²SCAN single point of the defect in the perfect supercell, with a search for lower electronic states, in our DFT code (216 atoms): 27 s on one H100.", "r²SCAN single point of the host alone in the perfect supercell, with a search for lower electronic states, in our DFT code (216 atoms): 1,447 s on 8 vCPUs (AMD EPYC).", "RPBE single point of the defect in the perfect supercell, with a search for lower electronic states, in our DFT code (216 atoms): 19 s on one H100.", "RPBE single point of the host alone in the perfect supercell, with a search for lower electronic states, in our DFT code (216 atoms): 934 s on 8 vCPUs (AMD EPYC)."]}